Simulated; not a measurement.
{"subject": "Diffusion of Ag in place of Al, with one Al vacancy, along the coincidence interface of Al3Sc(111) with O-terminated α-quartz SiO2(0001)", "series": ["Vacancies, alone or with a guest, diffusing along the coincidence interface of Al3Sc(111) with O-terminated α-quartz SiO2(0001), in which the moving element changes", "Diffusion of Ag in place of Al, with one Al vacancy, along interfaces of Al3Sc (L12), in which the liner or cap changes"], "method": "Plane-wave PAW r²SCAN, at a cutoff of 540 eV, with no spin–orbit coupling, zero-point energy, tunnelling or entropy. The periodic cell has 148 sites and one defect, 10.0 Å from its images. Its size is fixed, as are the atoms at its second interface, 15.5 Å away through the Al3Sc and 10.6 Å on the other side. The perfect crystal's cell has 108 sites, and meshes that are about as dense. A learned potential proposed the defect's forms and the hops between them, some of several atoms at once, from 4.5 Å into the Al3Sc, where heights are negative, to 1.0 Å beyond the interface. The guest wasn't tried on the sites of the SiO2 or inside that, where it may lie lower. An optimiser of ours then relaxed on r²SCAN's forces the forms that might be lowest, and the forms and saddles of the lowest routes, aiming at 0.03 eV/Å, on 4 k-points and with a Gaussian smearing of 0.25 eV. Those runs had no spin. It passed by those of the host's hops that the potential, corrected by the case's DFT results, put about 0.3 eV or more under their route's top. Hops in which atoms pass from site to site in a ring round the cell, or that take an antisite about half its width from the rest of the defect, were left out. Each relaxed hop was traced from end to end, in steps that move no atom by more than about 1 Å, so a short one may have no points but its ends and its top. No frequencies were calculated. Each energy is a single point on 27 k-points, with a search for lower electronic states, extrapolated from a smearing of 0.15 eV. There the program solves a few k-points and interpolates to the rest, and the search's trials take a coarser mesh. The other methods are such single points on r²SCAN's deciding structures, on 27 k-points, scaled to their own volume of Al3Sc: PBEsol (510 eV, lengths × 0.9961) and RPBE (510 eV, lengths × 1.0128). Lengths, charges and moments are r²SCAN's. A route is a chain of hops that carries Ag on without end, at least partly along the named direction, and its migration barrier is its highest point over that defect's lowest form. A guest and its vacancy or extra atom travel together, within about half the cell's width, so routes on which they part are left out. Of the host's atoms only Al was sent from site to site, so forms and routes with antisites weren't sought, though any that turned up count. They could raise or lower the barrier. Each migration barrier counts from the lowest state in its own cell, so where the interface binds the mover it can have a higher one than the crystal and still carry more.", "known_errors": "In random cases without a gap, a second search, twice as hard and on another potential, changed the easiest direction's value by 0.03 eV on average (2% of the mean value), and by over 0.1 eV in 4 of 32, and the other direction's by 0.02 eV on average (1% of the mean value), and by over 0.1 eV in 3 of 32. In tests, mostly of metals' grain boundaries, a new search in a cell of about twice the area changed the easiest direction's value by 0.15 eV on average (8% of the mean value), and by over 0.1 eV in 7 of 12, and the other direction's by 0.13 eV on average (6% of the mean value), and by over 0.1 eV in 3 of 11. One ordered boundary or interface at 0 K isn't a real one, which is more disordered and has many routes. ", "lab_check": "This sort missed its lab check, of activation energies along wires' interfaces. Differences between liners or caps were off by 0.39 eV, or 128% of their measured size. Real liners and caps are often amorphous, and ours are crystals.", "clean_interface": {"method": "r²SCAN", "surface_cells_of_wire_and_partner": [3, 4], "angle_between_their_shortest_lattice_vectors_deg": 30.0, "wire_strain_percent": 0, "partner_principal_strains_percent": [1.7, 1.7], "wire_thickness_A": 15.5, "partner_thickness_A": 10.6, "wire_atoms_in_a_full_layer": 12, "wire_atoms_added_at_the_interface": 8, "wires_outer_layers": [{"atoms": 8, "spacing_from_the_partners_first_layer_A": 1.27}], "pairs_across_the_interface": {"Al-O": {"shortest_A": 1.75, "within_2.24_A": {"pairs_per_nm2": 10.4, "mean_A": 1.86}}, "Al-Si": {"shortest_A": 2.98}, "Sc-O": {"shortest_A": 2.05, "within_2.83_A": {"pairs_per_nm2": 6.9, "mean_A": 2.21}}, "Sc-Si": {"shortest_A": 3.06, "within_3.37_A": {"pairs_per_nm2": 2.3, "mean_A": 3.07}}}, "work_of_parting_one_layer_within_the_wire_J_m2": 2.08, "partner": "Every layer of it has distorted, by 0.23 to 0.9 Å.", "found_by": "learned potentials' searches over translations and the number of the wire's formula units, with the lowest forms relaxed in r²SCAN. The orientation and termination were chosen, and the interface was kept sharp."}, "in_the_perfect_crystal": [{"defect": "Ag in place of Al, with one Al vacancy", "searched": {"PET-MAD": {"starts": 30, "forms": 11, "paths": 33}, "r²SCAN": {"forms": 10, "paths": 8, "further_tops_looked_at": 7}}, "forms": [{"form": "A", "Ag": {"neighbours_A": {"Al": [2.86, 2.86, 2.86, 2.86, 2.87, 2.87, 2.87, 2.87], "Sc": [2.95, 2.95, 2.95, 2.96]}, "next_atom_beyond_those_A": 4.08, "Voronoi_volume_A3": 17.1, "from_the_nearest_Al_site_A": 0.0, "Bader_charge_e": -1.29}, "emptiest_Al_site_before_it_was_emptied": {"neighbours_A": {"Sc": [2.89, 2.89, 2.89, 2.89], "Al": [2.89, 2.89, 2.89, 2.89, 2.89, 2.89, 2.89, 2.89]}, "next_atom_beyond_those_A": 4.09, "Voronoi_volume_A3": 17.1}, "nearest_atom_to_that_site_now_A": 2.86, "Ag_to_that_A": 7.65, "over_the_lowest_form_eV": {"r²SCAN": 0.0}}, {"form": "B", "Ag": {"neighbours_A": {"Al": [2.86, 2.86, 2.86, 2.86, 2.87, 2.87, 2.87, 2.87], "Sc": [2.95, 2.95, 2.95, 2.95]}, "next_atom_beyond_those_A": 4.08, "Voronoi_volume_A3": 17.1, "from_the_nearest_Al_site_A": 0.0, "Bader_charge_e": -1.28}, "emptiest_Al_site_before_it_was_emptied": {"neighbours_A": {"Sc": [2.89, 2.89, 2.89, 2.89], "Al": [2.89, 2.89, 2.89, 2.89, 2.89, 2.89, 2.89, 2.89]}, "next_atom_beyond_those_A": 4.09, "Voronoi_volume_A3": 17.1}, "nearest_atom_to_that_site_now_A": 2.86, "Ag_to_that_A": 7.08, "over_the_lowest_form_eV": {"r²SCAN": 0.0}}, {"form": "C", "Ag": {"neighbours_A": {"Al": [2.85, 2.85, 2.86, 2.87, 2.87, 2.87, 2.87, 2.88], "Sc": [2.94, 2.94, 2.95, 2.96]}, "next_atom_beyond_those_A": 4.07, "Voronoi_volume_A3": 17.1, "from_the_nearest_Al_site_A": 0.02, "Bader_charge_e": -1.29}, "emptiest_Al_site_before_it_was_emptied": {"neighbours_A": {"Sc": [2.89, 2.89, 2.89, 2.89], "Al": [2.89, 2.89, 2.89, 2.89, 2.89, 2.89, 2.89, 2.89]}, "next_atom_beyond_those_A": 4.09, "Voronoi_volume_A3": 17.1}, "nearest_atom_to_that_site_now_A": 2.86, "Ag_to_that_A": 5.76, "over_the_lowest_form_eV": {"r²SCAN": 0.02}}, {"form": "D", "Ag": {"neighbours_A": {"Al": [2.86, 2.86, 2.86, 2.86, 2.87, 2.87, 2.89, 2.89], "Sc": [2.94, 2.94, 2.95, 2.95]}, "next_atom_beyond_those_A": 4.08, "Voronoi_volume_A3": 17.1, "from_the_nearest_Al_site_A": 0.0, "Bader_charge_e": -1.27}, "emptiest_Al_site_before_it_was_emptied": {"neighbours_A": {"Sc": [2.89, 2.89, 2.89, 2.89], "Al": [2.89, 2.89, 2.89, 2.89, 2.89, 2.89, 2.89, 2.89]}, "next_atom_beyond_those_A": 4.09, "Voronoi_volume_A3": 17.1}, "nearest_atom_to_that_site_now_A": 2.85, "Ag_to_that_A": 6.46, "over_the_lowest_form_eV": {"r²SCAN": 0.05}}, {"form": "E", "Ag": {"neighbours_A": {"Al": [2.84, 2.84, 2.84, 2.84, 2.88, 2.88, 2.88, 2.88], "Sc": [2.95, 2.95, 2.95, 2.95]}, "next_atom_beyond_those_A": 4.04, "Voronoi_volume_A3": 17.0, "from_the_nearest_Al_site_A": 0.03, "Bader_charge_e": -1.28}, "emptiest_Al_site_before_it_was_emptied": {"neighbours_A": {"Sc": [2.89, 2.89, 2.89, 2.89], "Al": [2.89, 2.89, 2.89, 2.89, 2.89, 2.89, 2.89, 2.89]}, "next_atom_beyond_those_A": 4.09, "Voronoi_volume_A3": 17.1}, "nearest_atom_to_that_site_now_A": 2.86, "Ag_to_that_A": 4.12, "over_the_lowest_form_eV": {"r²SCAN": 0.08}}, {"form": "F", "Ag": {"neighbours_A": {"Al": [2.84, 2.85, 2.85, 2.85, 2.86, 2.86, 2.87], "Sc": [2.94, 2.94, 2.95, 2.95]}, "next_atom_beyond_those_A": 4.07, "Voronoi_volume_A3": 18.3, "from_the_nearest_Al_site_A": 0.02, "Bader_charge_e": -1.26}, "emptiest_Al_site_before_it_was_emptied": {"neighbours_A": {"Sc": [2.89, 2.89, 2.89, 2.89], "Al": [2.89, 2.89, 2.89, 2.89, 2.89, 2.89, 2.89, 2.89]}, "next_atom_beyond_those_A": 4.09, "Voronoi_volume_A3": 17.1}, "nearest_atom_to_that_site_now_A": 2.84, "Ag_to_that_A": 2.91, "over_the_lowest_form_eV": {"r²SCAN": 0.1}}], "main_hops": [{"hop": 1, "between_forms": ["A", "D"], "atoms_that_move_A": [["Al", 2.83]], "Al_at_the_top": {"neighbours_A": {"Al": [2.54, 2.54, 2.95, 2.95], "Sc": [2.77, 2.78]}, "next_atom_beyond_those_A": 3.43, "Voronoi_volume_A3": 21.6, "Bader_charge_e": -0.72}, "top_over_its_two_ends_eV": {"r²SCAN": [1.07, 1.02]}, "top_over_the_lowest_form_eV": {"r²SCAN": 1.07}}, {"hop": 2, "between_forms": ["one that isn't listed", "B"], "atoms_that_move_A": [["Al", 2.83]], "Al_at_the_top": {"neighbours_A": {"Al": [2.54, 2.54, 2.95, 2.96], "Sc": [2.77, 2.77]}, "next_atom_beyond_those_A": 3.42, "Voronoi_volume_A3": 21.6, "Bader_charge_e": -0.72}, "top_over_the_lowest_form_eV": {"r²SCAN": 1.07}}, {"hop": 3, "between_forms": ["F", "F"], "atoms_that_move_A": [["Ag", 2.92]], "Ag_at_the_top": {"neighbours_A": {"Al": [2.51, 2.51, 2.84, 2.86], "Sc": [2.84, 2.84]}, "next_atom_beyond_those_A": 3.53, "Voronoi_volume_A3": 21.6, "Bader_charge_e": -1.25}, "top_over_its_two_ends_eV": {"r²SCAN": [1.0, 1.0]}, "top_over_the_lowest_form_eV": {"r²SCAN": 1.1}}, {"hop": 4, "between_forms": ["E", "D"], "atoms_that_move_A": [["Al", 2.83]], "Al_at_the_top": {"neighbours_A": {"Al": [2.54, 2.54, 2.94, 2.95], "Sc": [2.77, 2.77]}, "next_atom_beyond_those_A": 3.43, "Voronoi_volume_A3": 21.6, "Bader_charge_e": -0.73}, "top_over_its_two_ends_eV": {"r²SCAN": [1.02, 1.06]}, "top_over_the_lowest_form_eV": {"r²SCAN": 1.11}}], "lowest_route_in_any_direction": {"hops_in_a_repeat": 16, "repeat_A": 4.09, "highest_hop": 4, "migration_barrier_eV": {"r²SCAN": 1.11, "PBEsol": 1.14, "RPBE": 0.96}}}], "at_the_interface": [{"defect": "Ag in place of Al, with one Al vacancy", "searched": {"PET-MAD": {"starts": 242, "forms": 267, "paths": 249}, "r²SCAN": {"forms": 40, "paths": 20, "further_tops_looked_at": 4}}, "forms": [{"form": "A", "Ag": {"height_A": -1.09, "neighbours_A": {"O": [2.57], "Al": [2.57, 2.6, 2.63], "Sc": [2.71]}, "next_atom_beyond_those_A": 3.05, "Voronoi_volume_A3": 20.4, "from_the_nearest_Al_site_A": 1.84}, "emptiest_Al_site_before_it_was_emptied": {"height_A": -0.8, "neighbours_A": {"O": [1.89]}, "next_atom_beyond_those_A": 2.56, "Voronoi_volume_A3": 19.0}, "nearest_atom_to_that_site_now_A": 2.18, "Ag_to_that_A": 2.91, "host_atoms_well_off_their_sites": 1, "over_the_lowest_form_eV": {"r²SCAN": 0.0}}, {"form": "B", "Ag": {"height_A": -2.84, "neighbours_A": {"Al": [2.73, 2.8, 2.83, 2.86, 2.9, 2.97, 3.03], "Sc": [2.9, 3.01, 3.08]}, "next_atom_beyond_those_A": 3.76, "Voronoi_volume_A3": 20.7, "from_the_nearest_Al_site_A": 0.11}, "emptiest_Al_site_before_it_was_emptied": {"height_A": -0.8, "neighbours_A": {"O": [1.89]}, "next_atom_beyond_those_A": 2.56, "Voronoi_volume_A3": 19.0}, "nearest_atom_to_that_site_now_A": 2.2, "Ag_to_that_A": 2.91, "over_the_lowest_form_eV": {"r²SCAN": 0.52}}, {"form": "C", "Ag": {"height_A": -0.83, "neighbours_A": {"O": [2.51, 2.79, 3.11], "Al": [2.63, 2.65, 2.71, 3.14], "Sc": [2.96], "Si": [3.14]}, "next_atom_beyond_those_A": 3.53, "Voronoi_volume_A3": 20.0, "from_the_nearest_Al_site_A": 0.43}, "emptiest_Al_site_before_it_was_emptied": {"height_A": -2.97, "neighbours_A": {"Al": [2.78, 2.83, 2.87, 2.92, 2.95, 2.95, 3.36, 3.45], "Sc": [2.86, 2.88, 2.97], "O": [3.41]}, "next_atom_beyond_those_A": 3.9, "Voronoi_volume_A3": 19.7}, "nearest_atom_to_that_site_now_A": 2.68, "Ag_to_that_A": 4.92, "over_the_lowest_form_eV": {"r²SCAN": 1.8}}], "main_hops": [{"hop": 1, "between_forms": ["one that isn't listed", "one that isn't listed"], "atoms_that_move_A": [["Ag", 3.95], ["Al", 2.61]], "Ag_at_the_top": {"height_A": -2.45, "neighbours_A": {"Al": [2.47, 2.52, 2.54]}, "next_atom_beyond_those_A": 2.91, "Voronoi_volume_A3": 19.8}, "top_over_the_lowest_form_eV": {"r²SCAN": 2.26}}, {"hop": 2, "between_forms": ["C", "B"], "atoms_that_move_A": [["Al", 2.83], ["Ag", 2.6]], "Ag_at_the_top": {"height_A": -1.48, "neighbours_A": {"Al": [2.49, 2.54, 2.61, 2.69, 3.05], "Sc": [2.93], "O": [2.97]}, "next_atom_beyond_those_A": 3.48, "Voronoi_volume_A3": 20.6}, "top_over_its_two_ends_eV": {"r²SCAN": [0.48, 1.76]}, "top_over_the_lowest_form_eV": {"r²SCAN": 2.28}}], "lowest_route_along_[10-1]": {"hops_in_a_repeat": 21, "repeat_A": {"[10-1]": 8.67, "[-12-1]": 5.01}, "highest_hop": 2, "migration_barrier_eV": {"r²SCAN": 2.28, "PBEsol": 2.24, "RPBE": 2.13}}, "lowest_route_along_[-12-1]": {"hops_in_a_repeat": 21, "repeat_A": {"[10-1]": 8.67, "[-12-1]": 5.01}, "highest_hop": 2, "migration_barrier_eV": {"r²SCAN": 2.28, "PBEsol": 2.24, "RPBE": 2.13}}}], "result": {"in the perfect crystal": {"migration_barrier_eV": {"r²SCAN": 1.11, "PBEsol": 1.14, "RPBE": 0.96}}, "along [10-1]": {"migration_barrier_eV": {"r²SCAN": 2.28, "PBEsol": 2.24, "RPBE": 2.13}}, "along [-12-1]": {"migration_barrier_eV": {"r²SCAN": 2.28, "PBEsol": 2.24, "RPBE": 2.13}}, "segregation_energy_eV_negative_if_bound": {"r²SCAN": -2.16, "PBEsol": -1.89, "RPBE": -2.13}, "easiest_top_over_the_lowest_state_in_the_perfect_crystal_eV": {"r²SCAN": 0.12, "PBEsol": 0.34, "RPBE": 0.0}, "easiest_direction_less_the_perfect_crystal_eV": {"r²SCAN": 1.17, "PBEsol": 1.09, "RPBE": 1.17}, "agreement": "The methods agree on the sign. In r²SCAN, PBEsol and RPBE the migration barrier is higher along the interface. They span 0.08 eV, or 7% of the largest.", "with_the_segregation_energy_counted": {"about": "That difference plus the segregation energy is the change in the activation energy of the flux that this defect carries, while it's dilute and in equilibrium with the perfect crystal. A strongly bound one soon fills its sites, and then gains less. Another defect may carry more.", "easiest_direction_less_the_perfect_crystal_eV": {"r²SCAN": -0.99, "PBEsol": -0.8, "RPBE": -0.96}, "agreement": "The methods agree on the sign. In r²SCAN, PBEsol and RPBE that flux has a lower activation energy along the interface. They span 0.19 eV, or 19% of the largest."}, "log10_rates": {"about": "The common logarithm of (kT/h) exp(−E/kT), per second, with that migration barrier as E. The prefactor is assumed, and entropies and correlation are left out, so it may be off by a few powers of ten. It's for a defect that is already there.", "at_100_C": {"easiest direction": {"r²SCAN": -17.9, "PBEsol": -17.4, "RPBE": -15.9, "spread": 2.0}, "perfect crystal": {"r²SCAN": -2.1, "PBEsol": -2.5, "RPBE": -0.1, "spread": 2.4}}, "at_400_C": {"easiest direction": {"r²SCAN": -3.9, "PBEsol": -3.6, "RPBE": -2.8, "spread": 1.1}, "perfect crystal": {"r²SCAN": 4.8, "PBEsol": 4.6, "RPBE": 6.0, "spread": 1.4}}}}, "structures": {"of": "Ag in place of Al, with one Al vacancy, at the interface, relaxed in r²SCAN", "cell_A": [[8.6688, 5.0049, 0.0], [-8.6688, 5.0049, 0.0], [-0.9895, 0.6145, 26.0755]], "interface_at_z_A": 13.04, "symbols": "Sc Sc Sc Si Si Si Si O O O O O O O O Al Al Al Al Al Al Al Al Al Sc Sc Sc Sc Sc Sc Sc Sc Sc Sc Sc Sc Sc Sc Sc O O O O O O O O Si Si Si Si O O O O O O O O Si Si Si Si O O O O O O O O Si Si Si Si O O O O O O O O Si Si Si Si O O O O O O O O Sc Sc Al Al Al Al Al Al Al Al Al Al Al Al Al Al Al Al Al Al Al Al Al Al Al Al Al Al Al Al Al Al Al Al Al Al Al Al Al Al Al Al Al Al Al Al Al Al Al Al Al Ag", "lowest_form_A": [[6.62, 5.9, 24.07], [3.77, 0.8, 24.43], [0.77, 5.94, 24.16], [2.35, 1.06, 21.57], [6.81, -1.49, 21.54], [7.24, 3.11, 21.75], [2.38, 6.01, 21.69], [2.1, 2.58, 21.96], [6.52, -0.01, 22.06], [7.32, 4.43, 22.68], [1.9, 7.37, 22.42], [2.56, 5.07, 23.05], [7.75, 2.05, 22.97], [7.21, -2.46, 22.8], [2.21, 0.18, 22.99], [-0.45, 3.31, 24.2], [0.95, 0.93, 24.43], [4.86, -1.76, 24.42], [5.02, 3.24, 24.4], [6.53, 0.67, 23.71], [2.22, 3.28, 23.62], [2.31, 8.43, 23.85], [3.84, 5.72, 24.38], [-0.73, 8.46, 24.28], [1.81, 8.49, 0.44], [7.58, -1.41, 0.4], [4.67, 3.5, 0.65], [4.68, 6.85, 2.91], [1.8, 1.88, 2.89], [7.58, 1.89, 2.88], [7.57, 5.22, 5.26], [4.68, 0.18, 5.25], [1.79, 5.21, 5.25], [1.78, 8.51, 7.58], [7.55, -1.46, 7.64], [4.67, 3.51, 7.64], [4.66, 6.91, 10.1], [1.81, 1.88, 9.88], [7.54, 1.85, 9.87], [3.5, 3.07, 13.65], [-0.69, 5.52, 13.91], [0.28, 0.23, 13.48], [4.02, -2.19, 13.28], [0.78, 3.38, 13.33], [5.41, 1.2, 13.41], [6.13, 6.3, 13.72], [1.41, 7.91, 14.12], [0.19, 4.36, 14.5], [4.44, 2.05, 14.42], [4.81, 6.88, 14.39], [0.53, 9.12, 14.69], [3.56, 0.82, 15.06], [7.84, -1.79, 15.17], [7.75, 3.59, 15.17], [3.75, 5.8, 14.98], [1.31, 4.86, 15.53], [5.3, 2.76, 15.58], [5.27, -2.17, 15.64], [1.19, -0.02, 15.88], [2.63, 0.55, 16.36], [6.68, -1.81, 16.34], [6.63, 3.3, 16.29], [2.66, 5.52, 16.14], [2.47, 1.92, 17.19], [6.56, -0.34, 16.98], [6.27, 4.67, 17.05], [2.3, 6.92, 16.88], [3.23, 4.47, 17.24], [7.17, 2.21, 17.34], [7.12, -2.89, 17.46], [3.29, -0.6, 17.28], [2.85, 3.18, 18.14], [7.0, 0.78, 18.07], [6.94, 5.66, 18.14], [2.84, 8.02, 17.94], [4.1, 2.81, 19.1], [-0.25, 5.38, 18.69], [-0.3, 10.05, 18.58], [4.14, 7.42, 18.66], [1.56, 3.5, 19.04], [5.86, 0.87, 19.22], [5.99, 5.75, 19.44], [1.67, 8.31, 19.02], [0.46, 4.41, 19.78], [4.9, 1.82, 20.11], [4.84, 6.77, 19.95], [0.56, 9.26, 19.69], [3.84, 0.9, 20.92], [-0.65, 3.47, 20.46], [-0.39, 8.26, 20.54], [3.72, 5.99, 20.82], [1.15, 5.39, 20.87], [5.8, 2.72, 21.13], [5.48, -2.09, 20.86], [1.27, 0.39, 20.58], [4.37, -0.29, 12.43], [7.86, -3.1, 13.07], [3.25, 1.01, 0.59], [4.7, -1.46, 0.64], [0.34, 1.07, 0.51], [0.35, 6.04, 0.5], [1.83, 3.59, 0.5], [6.13, 1.07, 0.62], [6.17, 6.03, 0.58], [7.55, 3.57, 0.48], [3.31, 6.03, 0.43], [6.15, -0.66, 2.9], [7.58, -3.12, 2.87], [3.22, -0.65, 2.9], [3.22, 4.38, 2.9], [4.69, 1.85, 2.94], [0.34, 4.37, 2.86], [0.35, 9.39, 2.87], [1.79, 6.87, 2.87], [6.13, 4.38, 2.94], [0.34, 2.72, 5.26], [1.78, 0.2, 5.24], [6.13, -2.3, 5.27], [6.12, 2.69, 5.27], [7.57, 0.2, 5.26], [3.23, 2.7, 5.27], [3.25, 7.69, 5.27], [4.68, 5.2, 5.29], [0.35, 7.71, 5.24], [3.24, 1.01, 7.59], [4.68, -1.49, 7.64], [0.31, 1.03, 7.61], [0.34, 6.02, 7.6], [1.78, 3.57, 7.63], [6.08, 1.0, 7.61], [6.1, 6.04, 7.69], [7.54, 3.54, 7.6], [3.22, 6.02, 7.7], [6.2, -0.65, 10.23], [7.57, -3.13, 10.08], [3.21, -0.66, 9.89], [3.23, 4.38, 10.17], [4.66, 1.8, 10.0], [0.36, 4.41, 10.03], [0.35, 9.4, 9.86], [1.76, 6.81, 10.14], [6.05, 4.4, 10.07], [2.3, 7.8, 12.6], [-1.61, 6.19, 12.6], [2.28, 2.95, 12.41], [1.57, 0.27, 12.06], [7.7, 3.59, 11.95]], "top_of_the_easiest_route_A": [[6.62, 5.9, 24.07], [3.77, 0.8, 24.43], [0.77, 5.94, 24.16], [2.35, 1.06, 21.57], [6.81, -1.49, 21.54], [7.24, 3.11, 21.75], [2.38, 6.01, 21.69], [2.1, 2.58, 21.96], [6.52, -0.01, 22.06], [7.32, 4.43, 22.68], [1.9, 7.37, 22.42], [2.56, 5.07, 23.05], [7.75, 2.05, 22.97], [7.21, -2.46, 22.8], [2.21, 0.18, 22.99], [-0.45, 3.31, 24.2], [0.95, 0.93, 24.43], [4.86, -1.76, 24.42], [5.02, 3.24, 24.4], [6.53, 0.67, 23.71], [2.22, 3.28, 23.62], [2.31, 8.43, 23.85], [3.84, 5.72, 24.38], [-0.73, 8.46, 24.28], [1.81, 8.49, 0.44], [7.59, -1.41, 0.39], [4.67, 3.51, 0.65], [4.68, 6.86, 2.9], [1.81, 1.88, 2.88], [7.59, 1.89, 2.88], [7.58, 5.21, 5.24], [4.7, 0.18, 5.26], [1.8, 5.22, 5.23], [1.8, 8.53, 7.61], [7.59, -1.46, 7.6], [4.67, 3.53, 7.68], [4.61, 6.83, 10.03], [1.82, 1.86, 9.87], [7.59, 1.83, 9.92], [3.18, 3.04, 13.97], [-0.49, 5.62, 13.82], [0.29, 0.27, 13.38], [4.08, -2.0, 13.48], [0.6, 3.32, 13.29], [5.32, 1.57, 13.39], [6.16, 6.43, 13.7], [1.11, 7.84, 13.75], [0.19, 4.35, 14.5], [4.34, 2.14, 14.56], [4.86, 6.95, 14.47], [0.46, 9.15, 14.54], [3.74, 0.76, 15.19], [7.82, -1.62, 15.3], [7.72, 3.63, 15.12], [3.81, 5.82, 14.96], [1.39, 4.82, 15.46], [5.24, 2.9, 15.66], [5.31, -2.23, 15.8], [1.33, -0.18, 15.72], [2.67, 0.47, 16.36], [6.7, -1.74, 16.46], [6.63, 3.38, 16.3], [2.71, 5.48, 16.11], [2.43, 1.86, 17.17], [6.46, -0.28, 17.08], [6.34, 4.78, 17.04], [2.32, 6.88, 16.84], [3.24, 4.41, 17.21], [7.18, 2.26, 17.33], [7.2, -2.81, 17.58], [3.27, -0.64, 17.35], [2.82, 3.13, 18.11], [6.99, 0.85, 18.1], [7.0, 5.71, 18.18], [2.83, 7.94, 17.95], [4.05, 2.79, 19.1], [-0.24, 5.42, 18.68], [-0.25, 10.04, 18.57], [4.13, 7.33, 18.66], [1.52, 3.5, 18.98], [5.9, 0.96, 19.27], [6.04, 5.74, 19.48], [1.65, 8.22, 19.02], [0.45, 4.42, 19.76], [4.89, 1.86, 20.14], [4.86, 6.74, 19.97], [0.58, 9.22, 19.69], [3.85, 0.91, 20.95], [-0.65, 3.49, 20.45], [-0.4, 8.25, 20.53], [3.75, 5.97, 20.86], [1.17, 5.38, 20.85], [5.78, 2.77, 21.16], [5.48, -2.09, 20.85], [1.3, 0.35, 20.57], [4.56, -0.12, 12.45], [7.81, -3.15, 12.78], [3.25, 1.01, 0.58], [4.7, -1.46, 0.64], [0.34, 1.07, 0.51], [0.36, 6.04, 0.5], [1.84, 3.59, 0.5], [6.13, 1.07, 0.62], [6.18, 6.03, 0.57], [7.56, 3.57, 0.48], [3.32, 6.03, 0.42], [6.16, -0.65, 2.9], [7.59, -3.12, 2.86], [3.24, -0.64, 2.9], [3.23, 4.38, 2.9], [4.7, 1.86, 2.94], [0.35, 4.38, 2.85], [0.37, 9.39, 2.87], [1.8, 6.87, 2.86], [6.14, 4.38, 2.93], [0.34, 2.71, 5.22], [1.8, 0.2, 5.24], [6.14, -2.31, 5.25], [6.13, 2.7, 5.27], [7.58, 0.21, 5.25], [3.26, 2.7, 5.26], [3.25, 7.7, 5.25], [4.7, 5.2, 5.27], [0.36, 7.71, 5.24], [3.26, 1.01, 7.59], [4.69, -1.49, 7.64], [0.32, 1.02, 7.61], [0.39, 6.02, 7.62], [1.78, 3.49, 7.53], [6.13, 1.0, 7.64], [6.12, 6.03, 7.64], [7.58, 3.52, 7.59], [3.27, 6.05, 7.58], [6.13, -0.73, 10.07], [7.58, -3.14, 9.92], [3.25, -0.66, 9.93], [2.5, 4.57, 9.87], [4.68, 1.77, 9.97], [0.33, 9.41, 9.96], [1.7, 7.01, 10.25], [6.31, 4.45, 10.0], [-0.04, 6.78, 12.6], [2.54, 7.94, 12.53], [6.13, 2.56, 12.1], [2.2, 2.97, 12.49], [1.7, 0.35, 12.09], [4.31, 4.35, 11.56]]}, "run_times": ["search for forms and paths on the learned potential PET-MAD, 2 runs (147 atoms): 39 to 6,752 s each on 16 vCPUs (AMD EPYC, AMD EPYC 9755).", "r²SCAN relaxations of forms, paths and saddles in the DFT code, 18 runs (147 atoms): 11 to 173 s each on one H100.", "force constants on the learned potential PET-MAD, from which DFT's optimiser starts, 15 runs (147 atoms): 45 to 279 s each on 8 vCPUs (AMD EPYC, AMD EPYC 9755, Intel Xeon).", "search for forms and paths on the learned potential PET-MAD, 20 runs (107 to 147 atoms): 2 to 435 s each on 8 vCPUs (AMD EPYC, AMD EPYC 9755, Intel Xeon).", "r²SCAN single point, with a search for lower electronic states, in the DFT code, 5 runs (147 atoms): 33 to 37 s each on one H100.", "PBEsol stresses of the perfect crystal, for its lattice, in the DFT code (4 atoms): 5 s on 16 vCPUs (AMD EPYC).", "PBEsol single point, with a search for lower electronic states, in the DFT code, 3 runs (147 atoms): 20 to 22 s each on one H100.", "RPBE stresses of the perfect crystal, for its lattice, in the DFT code (4 atoms): 5 s on 16 vCPUs (AMD EPYC).", "RPBE single point, with a search for lower electronic states, in the DFT code, 3 runs (147 atoms): 22 to 42 s each on one H100.", "r²SCAN single point, with a search for lower electronic states, in the DFT code (148 atoms): 692 s on 16 vCPUs (AMD EPYC).", "PBEsol single point, with a search for lower electronic states, in the DFT code (148 atoms): 256 s on 16 vCPUs (AMD EPYC).", "RPBE single point, with a search for lower electronic states, in the DFT code (148 atoms): 283 s on 16 vCPUs (AMD EPYC).", "r²SCAN relaxations of forms, paths and saddles in the DFT code, 19 runs (107 atoms): 162 to 448 s each on 8 vCPUs (AMD EPYC 9755).", "r²SCAN single point, with a search for lower electronic states, in the DFT code, 11 runs (107 to 108 atoms): 375 to 544 s each on 8 vCPUs (AMD EPYC, AMD EPYC 9755).", "PBEsol single point, with a search for lower electronic states, in the DFT code, 5 runs (107 to 108 atoms): 143 to 194 s each on 8 vCPUs (AMD EPYC, AMD EPYC 9755).", "RPBE single point, with a search for lower electronic states, in the DFT code, 5 runs (107 to 108 atoms): 138 to 323 s each on 8 vCPUs (AMD EPYC, AMD EPYC 9755)."]}